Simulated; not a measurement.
{"series": "Pairs of O on a site of N with a defect on a site of B in zinc-blende BN, at the charge 0", "what_changes": "the partner", "about": "These values are gathered from the members' own records, and the series may have further members that aren't given here. A pair of members is compared in the methods that have both. The methods disagree on it if two put it in opposite orders, each by more than any stated margin, and it's otherwise too close to tell if one is within that margin. Signs are counted likewise. A percentage is null where the mean size is within the margin. Agreement between methods doesn't show that they're right.", "quantities": [{"quantity": "the relaxation volume, in Å³", "methods_and_checks": ["Plane-wave PAW DFT, from supercells' stresses, with each method on its own lattice. Against measurements, and as a share of their mean size, HSE06 missed the volumes of 12 dopants in Si, Ge, GaAs and diamond by 20% on average, the pressure shifts of 16 levels in Si, Ge, GaAs and InP by 19%, and the traceless dipoles of 6 defects in Si and diamond by 26%, with every clear sign right. Most of those levels' shifts are largely the band's own. No other host was checked, and so no oxide or nitride."], "members": [{"member": "Be on a site of B", "HSE06": 2.3, "DD-r²SCAN": 2.2, "r²SCAN": 2.3}, {"member": "C on a site of B", "HSE06": 1.5, "DD-r²SCAN": 1.6, "r²SCAN": 1.6}, {"member": "Mg on a site of B", "HSE06": 9.4, "DD-r²SCAN": 9.3, "r²SCAN": 9.6}, {"member": "Si on a site of B", "HSE06": 9.0, "DD-r²SCAN": 9.0, "r²SCAN": 9.2}, {"member": "a vacancy of B", "HSE06": 0.7, "DD-r²SCAN": 0.6, "r²SCAN": 0.7}], "agreement": {"margin": 0.7, "all methods": {"on_each_member's_sign": {"agree": 4, "disagree": 0, "too_close_to_tell": 1}, "on_each_pair's_order": {"agree": 8, "disagree": 0, "too_close_to_tell": 2}}, "DD-r²SCAN against HSE06": {"on_each_member's_sign": {"agree": 4, "disagree": 0, "too_close_to_tell": 1}, "on_each_pair's_order": {"agree": 8, "disagree": 0, "too_close_to_tell": 2}, "mean_difference": -0.04, "mean_absolute_difference_as_percent_of_the_mean_size": 1.7, "mean_absolute_difference_in_changes_between_members_as_percent_of_their_mean_size": 2.0}, "r²SCAN against HSE06": {"on_each_member's_sign": {"agree": 4, "disagree": 0, "too_close_to_tell": 1}, "on_each_pair's_order": {"agree": 8, "disagree": 0, "too_close_to_tell": 2}, "mean_difference": 0.1, "mean_absolute_difference_as_percent_of_the_mean_size": 2.2, "mean_absolute_difference_in_changes_between_members_as_percent_of_their_mean_size": 2.4}}}]}